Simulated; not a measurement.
{"series": "Selective deposition: each precursor on a layer of AcOH [acetic acid] on Cu₂O(100) with 5.6 bridging OH per nm² (a model of copper's native oxide)", "what_changes": "the precursor", "about": "These values are gathered from the members' own records, and the series may have further members that aren't given here. A pair of members is compared in the methods that have both. The methods disagree on it if two put it in opposite orders, each by more than any stated margin, and it's otherwise too close to tell if one is within that margin. Signs are counted likewise. A percentage is null where the mean size is within the margin. Agreement between methods doesn't show that they're right.", "quantities": [{"quantity": "the whole precursor's adsorption energy on the full layer, in eV", "methods_and_checks": ["Plane-wave PAW DFT on slabs in the DFT code. Learned potentials proposed the structures, r²SCAN+rVV10 converged them, and any other method is a single point on those. Energies have no zero-point terms. Each member has the fastest of its searched reactions, by transition-state theory at 250 °C and 10 Pa, so the sort can change along the series. A product can fall back until its by-product leaves, or until a further step uses it up, which is assumed to take a second. An H atom that splits off an arriving molecule on a metal is assumed not to return. The layer is one packing in a small periodic cell, on an ideal slab, and a missing molecule repeats in every cell. A real layer has a range of gaps, and boundaries and dirt, and can spread aside to make room. A co-reactant can also change it, as by hydrolysing a silane's remaining ligands. So these numbers don't say whether a real film grows. No barrier in a layer has been checked against a measurement. Forty cases on layers were searched again, from another seed and with twice the effort. In r²SCAN+rVV10, 76 bound states moved by 0.06 eV on average (5% of the binding), and three were lower by 0.2 to 0.9 eV. 126 reactions' tops moved by 0.15 eV (13% of their mean distance from the gas's level): 12 were lower by 0.2 to 1.3 eV, and 14 higher by 0.2 to 1.0. So the fastest rate at 250 °C moved over a hundredfold on 17 of 75 faces. Both searches share their potentials and their rules for sites, and can miss the same path. These are calculated steps on ideal slabs, and no forecast of whether or where a film grows, even where the methods agree. A rule that we built on such steps called 22 of 50 published cases of selective deposition rightly (44%), where always saying “no selectivity” gets 25."], "members": [{"member": "Hf(NMe₂)₄ [tetrakis(dimethylamido)hafnium]", "r²SCAN+rVV10": -0.59, "rev-vdW-DF2": -0.24, "optB88-vdW": -0.62, "HSE06-D3(BJ)": -0.33}, {"member": "HfCl₄ [hafnium tetrachloride]", "r²SCAN+rVV10": -1.84, "rev-vdW-DF2": -1.35, "optB88-vdW": -1.64, "HSE06-D3(BJ)": -1.96}, {"member": "MoCl₅ [molybdenum pentachloride]", "r²SCAN+rVV10": -0.95, "rev-vdW-DF2": -0.6, "optB88-vdW": -0.88, "HSE06-D3(BJ)": -0.76}, {"member": "Ru(EtCp)₂ [bis(ethylcyclopentadienyl)ruthenium]", "r²SCAN+rVV10": -0.64, "rev-vdW-DF2": -0.55, "optB88-vdW": -0.81, "HSE06-D3(BJ)": -0.65}, {"member": "Ru(tmm)(CO)₃ [tricarbonyl(trimethylenemethane)ruthenium]", "r²SCAN+rVV10": -0.47, "rev-vdW-DF2": -0.37, "optB88-vdW": -0.57, "HSE06-D3(BJ)": -0.44}], "agreement": {"margin": 0.1, "all methods": {"on_each_member's_sign": {"agree": 5, "disagree": 0}, "on_each_pair's_order": {"agree": 7, "disagree": 1, "too_close_to_tell": 2}}, "rev-vdW-DF2 against r²SCAN+rVV10": {"on_each_member's_sign": {"agree": 5, "disagree": 0}, "on_each_pair's_order": {"agree": 7, "disagree": 1, "too_close_to_tell": 2}, "mean_difference": 0.276, "mean_absolute_difference_as_percent_of_the_mean_size": 30.7, "mean_absolute_difference_in_changes_between_members_as_percent_of_their_mean_size": 33.9}, "optB88-vdW against r²SCAN+rVV10": {"on_each_member's_sign": {"agree": 5, "disagree": 0}, "on_each_pair's_order": {"agree": 7, "disagree": 0, "too_close_to_tell": 3}, "mean_difference": -0.006, "mean_absolute_difference_as_percent_of_the_mean_size": 12.7, "mean_absolute_difference_in_changes_between_members_as_percent_of_their_mean_size": 29.4}, "HSE06-D3(BJ) against r²SCAN+rVV10": {"on_each_member's_sign": {"agree": 5, "disagree": 0}, "on_each_pair's_order": {"agree": 8, "disagree": 1, "too_close_to_tell": 1}, "mean_difference": 0.07, "mean_absolute_difference_as_percent_of_the_mean_size": 13.6, "mean_absolute_difference_in_changes_between_members_as_percent_of_their_mean_size": 31.0}}}, {"quantity": "the energy of the fastest reaction's top on the full layer, from the reactants, in eV"}, {"quantity": "the whole precursor's adsorption energy on the layer with one molecule missing, in eV", "methods_and_checks": ["Plane-wave PAW DFT on slabs in the DFT code. Learned potentials proposed the structures, r²SCAN+rVV10 converged them, and any other method is a single point on those. Energies have no zero-point terms. Each member has the fastest of its searched reactions, by transition-state theory at 250 °C and 10 Pa, so the sort can change along the series. A product can fall back until its by-product leaves, or until a further step uses it up, which is assumed to take a second. An H atom that splits off an arriving molecule on a metal is assumed not to return. The layer is one packing in a small periodic cell, on an ideal slab, and a missing molecule repeats in every cell. A real layer has a range of gaps, and boundaries and dirt, and can spread aside to make room. A co-reactant can also change it, as by hydrolysing a silane's remaining ligands. So these numbers don't say whether a real film grows. No barrier in a layer has been checked against a measurement. Forty cases on layers were searched again, from another seed and with twice the effort. In r²SCAN+rVV10, 76 bound states moved by 0.06 eV on average (5% of the binding), and three were lower by 0.2 to 0.9 eV. 126 reactions' tops moved by 0.15 eV (13% of their mean distance from the gas's level): 12 were lower by 0.2 to 1.3 eV, and 14 higher by 0.2 to 1.0. So the fastest rate at 250 °C moved over a hundredfold on 17 of 75 faces. Both searches share their potentials and their rules for sites, and can miss the same path. These are calculated steps on ideal slabs, and no forecast of whether or where a film grows, even where the methods agree. A rule that we built on such steps called 22 of 50 published cases of selective deposition rightly (44%), where always saying “no selectivity” gets 25."], "members": [{"member": "Hf(NMe₂)₄ [tetrakis(dimethylamido)hafnium]", "r²SCAN+rVV10": -0.96, "rev-vdW-DF2": -0.39, "optB88-vdW": -0.79, "HSE06-D3(BJ)": -0.3}, {"member": "HfCl₄ [hafnium tetrachloride]", "r²SCAN+rVV10": -1.87, "rev-vdW-DF2": -1.34, "optB88-vdW": -1.61, "HSE06-D3(BJ)": -1.71}, {"member": "MoCl₅ [molybdenum pentachloride]", "r²SCAN+rVV10": -1.89, "rev-vdW-DF2": -0.75, "optB88-vdW": -1.07, "HSE06-D3(BJ)": -1.52}, {"member": "Ru(EtCp)₂ [bis(ethylcyclopentadienyl)ruthenium]", "r²SCAN+rVV10": -0.74, "rev-vdW-DF2": -0.6, "optB88-vdW": -0.93, "HSE06-D3(BJ)": -0.8}, {"member": "Ru(tmm)(CO)₃ [tricarbonyl(trimethylenemethane)ruthenium]", "r²SCAN+rVV10": -0.71, "rev-vdW-DF2": -0.56, "optB88-vdW": -0.86, "HSE06-D3(BJ)": -0.71}], "agreement": {"margin": 0.1, "all methods": {"on_each_member's_sign": {"agree": 5, "disagree": 0}, "on_each_pair's_order": {"agree": 6, "disagree": 2, "too_close_to_tell": 2}}, "rev-vdW-DF2 against r²SCAN+rVV10": {"on_each_member's_sign": {"agree": 5, "disagree": 0}, "on_each_pair's_order": {"agree": 6, "disagree": 2, "too_close_to_tell": 2}, "mean_difference": 0.506, "mean_absolute_difference_as_percent_of_the_mean_size": 41.0, "mean_absolute_difference_in_changes_between_members_as_percent_of_their_mean_size": 69.3}, "optB88-vdW against r²SCAN+rVV10": {"on_each_member's_sign": {"agree": 5, "disagree": 0}, "on_each_pair's_order": {"agree": 6, "disagree": 1, "too_close_to_tell": 3}, "mean_difference": 0.182, "mean_absolute_difference_as_percent_of_the_mean_size": 25.8, "mean_absolute_difference_in_changes_between_members_as_percent_of_their_mean_size": 69.6}, "HSE06-D3(BJ) against r²SCAN+rVV10": {"on_each_member's_sign": {"agree": 5, "disagree": 0}, "on_each_pair's_order": {"agree": 6, "disagree": 2, "too_close_to_tell": 2}, "mean_difference": 0.226, "mean_absolute_difference_as_percent_of_the_mean_size": 20.3, "mean_absolute_difference_in_changes_between_members_as_percent_of_their_mean_size": 51.9}}}, {"quantity": "the energy of the fastest reaction's top on the layer with one molecule missing, from the reactants, in eV"}]}